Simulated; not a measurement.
{"series": "Local modes of Sn_Ga–H_i(0) across hosts", "what_changes": "the host", "about": "These values are gathered from the members' own records, and the series may have further members that aren't given here. A pair of members is compared in the methods that have both. The methods disagree on it if two put it in opposite orders, each by more than any stated margin, and it's otherwise too close to tell if one is within that margin. Signs are counted likewise. A percentage is null where the mean size is within the margin. Agreement between methods doesn't show that they're right.", "quantities": [{"quantity": "the harmonic wavenumber of the highest local vibrational mode of the defect's light atoms and their neighbours, in cm⁻¹", "methods_and_checks": ["Plane-wave PAW DFT in VASP, by finite displacements, in cells of 64 to 224 sites. Each method relaxes the defect itself, on one fixed lattice. A mode counts as local only outside the host's phonon bands, so a defect with none may still vibrate faster than one whose mode lies in a gap between them. Another method's value is for the mode that is highest in r²SCAN, though it may not be that method's own highest. It's r²SCAN's value times their ratio, which may be from a smaller cell or fewer k-points. A small v is a vacancy. For modes of H, r²SCAN passed a check against 43 measured lines, mostly stretches, in Si, Ge, III–V and II–VI compounds and oxides. Taking the anharmonic fundamental where one is given, it was 3.3% off on average and 12% at worst, and its changes between defects in one host were 15% off, with the right sign in all 61 that were over 3%. Ten of those stretches have only a harmonic value, which was 5% too high on average. With the same anharmonic shifts, HSE06 was about 4% off (mostly too high), PBEsol 6% (mostly too low) and RPBE 3%."], "members": [{"member": "wurtzite GaN", "note": "In r²SCAN it lies 131% above the host's phonon bands. The light atom with the largest share is H (98%), which is nearest to Sn at 1.82 Å and Ga at 1.91 Å.", "r²SCAN": 1717.0, "HSE06": 1715.0, "PBEsol": 1646.0, "RPBE": 1664.0}, {"member": "zinc-blende GaAs", "note": "In r²SCAN it lies 409% above the host's phonon bands. The light atom with the largest share is H (100%), which is nearest to Sn at 1.83 Å.", "r²SCAN": 1452.0, "HSE06": 1428.0, "PBEsol": 1339.0, "RPBE": 1373.0}, {"member": "β-Ga₂O₃", "note": "In r²SCAN it lies 108% above the host's phonon bands. The light atom with the largest share is H (97%), which is nearest to Ga at 1.69 Å and Ga at 1.69 Å.", "r²SCAN": 1680.0, "HSE06": 1645.0, "PBEsol": 1574.0, "RPBE": 1641.0}], "agreement": {"margin": 10.0, "all methods": {"on_each_member's_sign": {"agree": 3, "disagree": 0}, "on_each_pair's_order": {"agree": 3, "disagree": 0}}, "HSE06 against r²SCAN": {"on_each_member's_sign": {"agree": 3, "disagree": 0}, "on_each_pair's_order": {"agree": 3, "disagree": 0}, "mean_difference": -20.3, "mean_absolute_difference_as_percent_of_the_mean_size": 1.3, "mean_absolute_difference_in_changes_between_members_as_percent_of_their_mean_size": 12.5}, "PBEsol against r²SCAN": {"on_each_member's_sign": {"agree": 3, "disagree": 0}, "on_each_pair's_order": {"agree": 3, "disagree": 0}, "mean_difference": -96.7, "mean_absolute_difference_as_percent_of_the_mean_size": 6.0, "mean_absolute_difference_in_changes_between_members_as_percent_of_their_mean_size": 15.8}, "RPBE against r²SCAN": {"on_each_member's_sign": {"agree": 3, "disagree": 0}, "on_each_pair's_order": {"agree": 3, "disagree": 0}, "mean_difference": -57.0, "mean_absolute_difference_as_percent_of_the_mean_size": 3.5, "mean_absolute_difference_in_changes_between_members_as_percent_of_their_mean_size": 15.1}}}]}